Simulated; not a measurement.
{"material": "P6₃/mmc MoTe₂(0001) on Fm-3m GeTe(100)", "family": "junctions of semiconductors and insulators", "design": {"substrate": "GeTe Fm-3m", "film": "MoTe2", "fit": 1}, "method": "One abrupt interface between two stoichiometric slabs in vacuum, at 0 K, with the film strained to the substrate. Indices are on the axes of each space group's standard setting. Each crystal was relaxed beforehand in r²SCAN+rVV10 in VASP. The learned potential PET-MAD ranked its faces and endings, and with D3 chose the arrangement, and but for magnetic metals and some other magnets set the film's thinning and inner displacements and each slab's far face, which DFT holds as they are. r²SCAN+rVV10 in our DFT code (PAW, 480 eV, dipole correction) relaxed up to 6 Å on each side of the interface, and the same atoms of each slab alone, for up to three pairs of endings. The values are those of the pair with the highest work of separation less the cost of its two cuts, which is the potential's less what the bare slabs gain in DFT. Band edges are those of the unstrained bulk crystals in HSE06, plus any spin–orbit shift from r²SCAN in VASP, lined up by the atoms' potentials in each slab's middle, and followed to the interface along any field there.", "check_against_measurements": {"summary": "The valence offsets were compared with published measurements on 103 pairs, whatever face was measured, and the conduction offsets on 40, many of them derived from measured gaps. They were 0.91 and 0.93 eV off (root mean square). Half of the valence offsets were within 0.38 eV, but 19 missed by over 1 eV, and the worst by 3.9 eV. Sorted afterwards, those with a face that is said to be made neutral by a partly filled plane, or with a warning of a field, did no better than predicting no change, and those with a gap of over 6 eV were about 1.2 eV off. The work and the dipole are unchecked. About a fifth of the library was added after this comparison: most of its magnets, ordered alloys and semimetals, every crystal of over 24 atoms, and those with Pr, Nd or a noble gas.", "properties": {"valence offset": {"bar": "missed, with a mean error in a change of 0.92 eV, against a bar of 0.35 and 1.76 for predicting no change", "least_change_taken_as_resolved": "0.95 eV"}, "conduction offset": {"bar": "missed, with a mean error in a change of 0.70 eV, against a bar of 0.35 and 1.42 for predicting no change", "least_change_taken_as_resolved": "0.95 eV"}}}, "known_limit": "Our DFT code often warns that a k-mesh, which is shifted off Γ, lacks the crystal's symmetry. For 107 bulk crystals with that warning, the HSE06 gaps were within 0.1 eV of VASP's. Its effect on the slabs is untested.", "warnings": ["Spin–orbit coupling may close or invert GeTe's gap, which these edges don't allow for, so they may be out by a few tenths of an eV.", "Nothing tests how far the two crystals would react in time, or whether this interface could be grown. Other faces, endings or oxygen contents can give very different values."], "substrate": {"formula": "GeTe", "space_group": "Fm-3m", "lattice_lengths_A": [5.945, 5.945, 5.945], "face": "(100)", "cells_in_the_ending": 1, "outer_planes_before_relaxing": "GeTe, GeTe at 3.0 Å", "on_the_relaxed_bare_face": "each element's outermost atom lies at a depth of 0.0 Å for Te and 0.2 Å for Ge", "hse06_gap_eV": 0.28, "r2scan_rvv10_gap_without_spin_orbit_coupling_eV": 0.12, "spin_orbit_coupling_included": true, "bare_ionisation_energy_eV": 4.32, "bare_electron_affinity_eV": 4.03}, "film": {"formula": "MoTe2", "space_group": "P6_3/mmc", "lattice_lengths_A": [3.546, 3.546, 14.239], "face": "(0001)", "cells_in_the_ending": 1, "outer_planes_before_relaxing": "Te, Mo at 1.8 Å", "on_the_relaxed_bare_face": "each element's outermost atom lies at a depth of 0.0 Å for Te and 1.8 Å for Mo", "note": "The lattice lengths are the unstrained crystal's, and the bare levels the strained film's.", "hse06_gap_eV": 1.21, "r2scan_rvv10_gap_without_spin_orbit_coupling_eV": 0.9, "spin_orbit_coupling_included": true, "bare_ionisation_energy_eV": 5.08, "bare_electron_affinity_eV": 3.87}, "fit": "5 cells of MoTe₂(0001) on 3 of GeTe(100), with [1-100] along [001], in 53.0 Å² and 108 atoms; the film is strained by +0.6% and −3.2% in the plane and +1.2% along its normal", "values": {"valence_offset_eV": -0.76, "conduction_offset_eV": 0.17, "work_of_separation_J_per_m2": 0.38, "shortest_distance_across_A": 3.8, "interface_dipole_eV": 0.0, "alignment": "straddling (type I), with the lower conduction edge in GeTe and the higher valence edge in GeTe"}, "standard_errors": {}, "definitions": {"valence_offset_eV": "The film's valence edge less the substrate's.", "conduction_offset_eV": "The film's conduction edge less the substrate's.", "work_of_separation_J_per_m2": "The energy to part the interface into two relaxed slabs, with the film still strained.", "shortest_distance_across_A": "The shortest distance between an atom of the substrate and one of the film.", "interface_dipole_eV": "How far joining raises the film's levels against the substrate's, from where a common vacuum level puts them."}, "search": ["the learned potential PET-MAD, with D3's dispersion, relaxed 32 placings, and has a work of separation of 0.37 J/m² for this one", "GeTe ends, before relaxing and in one cell of its face, in GeTe, GeTe at 3.0 Å", "MoTe₂ ends, before relaxing and in one cell of its face, in Te, Mo at 1.8 Å"], "other_endings": [], "bonding": "shortest distance across 3.80 Å (Te–Ge, the film's atom first); contacts within 1.17 times their covalent radii and 0.7 Å of both atoms' shortest: none", "structure": {"cell_A": [[4.204, 4.204, 0.0], [-8.407, 4.204, 0.0], [0.0, 0.0, 64.0]], "symbols": "Ge Te Ge Te Ge Te Ge Te Ge Te Ge Te Ge Te Ge Te Ge Te Ge Te Ge Te Ge Te Ge Te Ge Te Ge Te Ge Te Ge Te Ge Te Ge Te Ge Te Ge Te Ge Te Ge Te Ge Te Te Mo Te Te Mo Te Te Mo Te Te Mo Te Te Mo Te Te Mo Te Te Mo Te Te Mo Te Te Mo Te Te Mo Te Te Mo Te Te Mo Te Te Mo Te Te Mo Te Te Mo Te Te Mo Te Te Mo Te Te Mo Te Te Mo Te Te Mo Te", "substrate_atoms": 48, "positions_from_the_learned_potential_A": [[-2.1, 6.47, 7.46], [-4.2, 4.08, 7.29], [-4.21, 4.3, 10.12], [-2.1, 6.2, 10.24], [-2.1, 6.31, 13.26], [-4.2, 4.2, 13.26], [-4.2, 4.2, 16.24], [-2.1, 6.31, 16.24], [-2.1, 6.31, 19.21], [-4.2, 4.2, 19.21], [-4.2, 4.2, 22.18], [-2.1, 6.31, 22.18], [-2.11, 6.37, 25.29], [-4.22, 4.08, 25.23], [-4.19, 4.35, 28.03], [-2.11, 6.17, 28.12], [2.1, 2.27, 7.46], [-4.2, 8.29, 7.29], [-0.0, 0.09, 10.12], [-6.3, 6.2, 10.24], [2.1, 2.1, 13.26], [0.0, 0.0, 13.26], [0.0, 0.0, 16.24], [2.1, 2.1, 16.24], [2.1, 2.1, 19.21], [0.0, 0.0, 19.21], [0.0, 0.0, 22.18], [2.1, 2.1, 22.18], [2.1, 2.18, 25.29], [-4.21, 8.29, 25.23], [0.02, 0.16, 28.04], [-6.31, 6.18, 28.12], [-2.1, 2.27, 7.46], [0.0, 4.08, 7.29], [-0.0, 4.3, 10.12], [-2.1, 2.0, 10.24], [-2.1, 2.1, 13.26], [0.0, 4.2, 13.26], [0.0, 4.2, 16.24], [-2.1, 2.1, 16.24], [-2.1, 2.1, 19.21], [0.0, 4.2, 19.21], [0.0, 4.2, 22.18], [-2.1, 2.1, 22.18], [-2.1, 2.18, 25.29], [-0.01, 4.09, 25.22], [0.02, 4.37, 28.04], [-2.09, 1.99, 28.11], [-0.87, 5.55, 56.71], [1.08, 4.98, 54.91], [-0.87, 5.55, 53.1], [1.06, 4.96, 49.6], [-0.89, 5.53, 47.78], [1.06, 4.96, 45.97], [-0.89, 5.53, 42.39], [1.06, 4.96, 40.58], [-0.89, 5.54, 38.76], [1.02, 4.96, 35.26], [-0.93, 5.53, 33.45], [1.02, 4.95, 31.64], [-7.6, 3.87, 56.71], [-5.65, 3.3, 54.91], [-7.6, 3.87, 53.1], [-5.67, 3.28, 49.6], [-7.62, 3.85, 47.78], [-5.67, 3.28, 45.97], [-7.62, 3.85, 42.39], [-5.66, 3.28, 40.58], [-7.62, 3.85, 38.76], [-5.7, 3.28, 35.27], [-7.65, 3.86, 33.46], [-5.7, 3.3, 31.66], [-4.23, 4.71, 56.71], [-2.29, 4.14, 54.91], [-4.23, 4.71, 53.1], [-2.3, 4.12, 49.6], [-4.26, 4.69, 47.78], [-2.31, 4.12, 45.97], [-4.25, 4.69, 42.39], [-2.3, 4.12, 40.58], [-4.25, 4.69, 38.76], [-2.33, 4.12, 35.26], [-4.28, 4.7, 33.46], [-2.34, 4.12, 31.64], [-1.71, 2.19, 56.71], [0.24, 1.62, 54.91], [-1.71, 2.19, 53.1], [0.22, 1.6, 49.6], [-1.73, 2.17, 47.78], [0.22, 1.6, 45.97], [-1.73, 2.17, 42.39], [0.22, 1.6, 40.58], [-1.73, 2.17, 38.76], [0.18, 1.6, 35.26], [-1.77, 2.17, 33.45], [0.18, 1.59, 31.64], [1.65, 3.03, 56.71], [-4.81, 6.66, 54.91], [1.65, 3.03, 53.1], [-4.83, 6.64, 49.6], [1.63, 3.01, 47.78], [-4.83, 6.64, 45.97], [1.63, 3.01, 42.39], [-4.82, 6.64, 40.58], [1.63, 3.01, 38.76], [-4.86, 6.64, 35.27], [1.59, 3.01, 33.45], [-4.85, 6.65, 31.65]], "relaxed_positions_A": [[-2.1, 6.47, 7.46], [-4.2, 4.08, 7.29], [-4.21, 4.3, 10.12], [-2.1, 6.2, 10.24], [-2.1, 6.31, 13.26], [-4.2, 4.2, 13.26], [-4.2, 4.2, 16.24], [-2.1, 6.31, 16.24], [-2.1, 6.31, 19.21], [-4.2, 4.2, 19.21], [-4.2, 4.2, 22.18], [-2.1, 6.31, 22.18], [-2.1, 6.39, 25.32], [-4.22, 4.12, 25.24], [-4.18, 4.35, 28.02], [-2.13, 6.21, 28.13], [2.1, 2.27, 7.46], [-4.2, 8.29, 7.29], [-0.0, 0.09, 10.12], [-6.3, 6.2, 10.24], [2.1, 2.1, 13.26], [0.0, 0.0, 13.26], [0.0, 0.0, 16.24], [2.1, 2.1, 16.24], [2.1, 2.1, 19.21], [0.0, 0.0, 19.21], [0.0, 0.0, 22.18], [2.1, 2.1, 22.18], [2.1, 2.2, 25.32], [-4.22, 8.33, 25.24], [0.03, 0.16, 28.03], [-6.33, 6.23, 28.13], [-2.1, 2.27, 7.46], [0.0, 4.08, 7.29], [-0.0, 4.3, 10.12], [-2.1, 2.0, 10.24], [-2.1, 2.1, 13.26], [0.0, 4.2, 13.26], [0.0, 4.2, 16.24], [-2.1, 2.1, 16.24], [-2.1, 2.1, 19.21], [0.0, 4.2, 19.21], [0.0, 4.2, 22.18], [-2.1, 2.1, 22.18], [-2.1, 2.19, 25.32], [-0.01, 4.13, 25.24], [0.04, 4.36, 28.02], [-2.11, 2.04, 28.13], [-0.9, 5.57, 56.73], [1.05, 5.0, 54.92], [-0.9, 5.57, 53.11], [1.03, 4.98, 49.61], [-0.92, 5.55, 47.8], [1.03, 4.98, 45.99], [-0.92, 5.56, 42.41], [1.03, 4.98, 40.59], [-0.92, 5.56, 38.78], [1.03, 4.96, 35.26], [-0.92, 5.54, 33.45], [1.02, 4.95, 31.64], [-7.62, 3.89, 56.73], [-5.67, 3.32, 54.92], [-7.62, 3.89, 53.11], [-5.69, 3.3, 49.61], [-7.65, 3.87, 47.8], [-5.69, 3.3, 45.99], [-7.64, 3.88, 42.41], [-5.69, 3.3, 40.59], [-7.64, 3.88, 38.78], [-5.69, 3.28, 35.28], [-7.64, 3.86, 33.47], [-5.69, 3.3, 31.66], [-4.26, 4.73, 56.73], [-2.31, 4.16, 54.92], [-4.26, 4.73, 53.11], [-2.33, 4.14, 49.61], [-4.28, 4.71, 47.8], [-2.33, 4.14, 45.99], [-4.28, 4.72, 42.41], [-2.33, 4.14, 40.59], [-4.28, 4.72, 38.78], [-2.33, 4.12, 35.27], [-4.27, 4.7, 33.47], [-2.34, 4.13, 31.64], [-1.74, 2.21, 56.73], [0.21, 1.64, 54.92], [-1.74, 2.21, 53.11], [0.19, 1.62, 49.61], [-1.76, 2.19, 47.8], [0.19, 1.62, 45.99], [-1.76, 2.19, 42.41], [0.19, 1.62, 40.59], [-1.76, 2.19, 38.78], [0.18, 1.61, 35.27], [-1.76, 2.17, 33.45], [0.19, 1.59, 31.64], [1.62, 3.05, 56.73], [-4.83, 6.68, 54.92], [1.62, 3.05, 53.11], [-4.85, 6.66, 49.61], [1.6, 3.03, 47.8], [-4.85, 6.66, 45.99], [1.61, 3.03, 42.41], [-4.85, 6.67, 40.59], [1.61, 3.04, 38.78], [-4.86, 6.65, 35.28], [1.61, 3.01, 33.45], [-4.84, 6.65, 31.66]], "largest_force_eV_per_A": 0.027}, "run_times": ["structure search with the learned potential PET-MAD and D3 (108 atoms): 70 s on 16 vCPUs (AMD EPYC).", "r²SCAN+rVV10 potentials and edges of a bulk crystal in our DFT code, 2 runs (2 to 6 atoms): 3 to 4 s each on 16 vCPUs (AMD EPYC).", "HSE06 band edges of a bulk crystal in our DFT code, 2 runs (2 to 6 atoms): 5 to 31 s each on 16 vCPUs (AMD EPYC, Intel Xeon).", "r²SCAN+rVV10 relaxation of a slab in our DFT code, 3 runs (48 to 108 atoms): 43 to 260 s each on 16 vCPUs (AMD EPYC).", "r²SCAN+rVV10 single point of a slab in our DFT code, 3 runs (48 to 108 atoms): 41 to 280 s each on 16 vCPUs (AMD EPYC)."]}